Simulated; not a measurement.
{"formula": "Fr2NaGdF6", "space_group": "Fm-3m", "property": "effective masses", "method": {"name": "r²SCAN without spin–orbit coupling or phonons, as the bare bands' conductivity masses, averaged over each edge's carriers at 300 K", "program": "The DFT code and BoltzTraP2 26.3.1"}, "notes": ["The distance to the next band is the least at one k-point, among the states within 0.1 eV of the edge.", "A density-of-states mass is that of one band with both spins which would hold as many carriers.", "Spin–orbit coupling on its heavy atoms can change the masses markedly.", "The moments are held in their order, which a real crystal may have lost at 300 K. Another order, even of nearly the same energy, can halve or double a heavy mass.", "Values are capped at 50 mₑ. A heavier mass is only rough, and the interpolation's noise can make it far too light.", "The remaining notes are on the crystal's structure and ground state.", "Nearly all the compounds of Fr from which the hull is built are copies of like elements' compounds, so a missing competing phase is likelier than usual.", "The gap of a halide in r²SCAN is typically 25 to 35% too narrow, by our tests.", "With spin–orbit coupling a gap in r²SCAN is usually too narrow, so it needn't be nearer the real one than the gap without.", "r²SCAN can choose the wrong magnetic order, or give one to a crystal that really has none."], "caution": "Some of these results are doubtful; see the notes after them.", "values": {"electron_mass_mₑ": "over 50", "electron_density_of_states_mass_mₑ": 31, "effective_density_of_conduction_states_at_300_K_per_cm3": 4.3e+21, "conduction_bottom_at": "Γ", "distance_to_the_next_conduction_band_of_its_spin_eV": 0.14, "distance_to_the_conduction_bottom_of_the_other_spin_eV": 0.49, "hole_mass_mₑ": 20, "hole_density_of_states_mass_mₑ": 20, "effective_density_of_valence_states_at_300_K_per_cm3": 2.2e+21, "valence_top_at": "Γ", "distance_to_the_next_valence_band_of_its_spin_eV": 0.0, "distance_to_the_valence_top_of_the_other_spin_eV": 0.64}, "structure": {"cell": {"a": 9.194}, "sites": [["Fr", "8c", 0.25, 0.25, 0.25], ["Na", "4a", 0, 0, 0], ["Gd", "4b", 0.5, 0.5, 0.5], ["F", "24e", 0.2578, 0, 0]], "relaxed_in": "r²SCAN", "starting_structure": "a guess, made by putting other elements into another crystal's structure, with its cell estimated from like compounds, by learned potentials and a fit to DFT's volumes"}, "ground_state": {"method": "r²SCAN", "program": "dft", "energy_above_hull_meV_per_atom": 0, "magnetic_order": "ferromagnetic", "kind_of_order_is_decided_in_this_method": false}, "notes_on_the_results": {"notes": ["Electrons, whose edge lies at Γ: 2200 mₑ in all directions. Their density-of-states mass, that of one band with both spins which would hold as many carriers as all their valleys do, is 30.8 mₑ. At the edge's own wavevector, the next band of its spin lies 0.15 eV higher. Among the states within 0.1 eV of the edge, that vertical distance falls to about 0.14 eV. The other spin's edge lies about 0.49 eV higher.", "Three bands of one spin meet at the valence top, to within 5 meV.", "HSE06 puts a band edge in another valley, so the masses may differ from these.", "HSE06 puts the conduction bottom in the other spin, so the electrons' masses may differ from these.", "The conduction bottom is probably gadolinium's empty 4f level, as it chiefly was in 161 of the 162 similar crystals with such heavy electrons whose edges we analysed. The electrons' masses then depend strongly on where that level falls, and in one repeat a second code's was nearly three times as heavy.", "The remaining notes are on the crystal's structure and ground state.", "The magnetic order is undecided, since the lowest states are too close to rank with confidence."], "on_the_method": {"known_error": "We have no test on magnets or on bands as narrow as its electrons' and holes', whose masses depend strongly on the functional, and whose real carriers often hop as small polarons."}}, "run_times": {"this_property": ["r²SCAN single point with band energies (10 atoms, 6×6×6 k-mesh, bands at 20 k-points, spin-polarised): 18 s on 4 vCPUs (AMD EPYC).", "r²SCAN single point with band energies, 3 runs (10 atoms, 6×6×6 k-mesh, spin-polarised): from 18 s (bands at 76 k-points) to 32 s (bands at 320 k-points) on 16 vCPUs, summing to 74 s.", "BoltzTraP2, band interpolation and Boltzmann transport (10 atoms, 14 bands, 72 irreducible k-points): 9 s on 4 vCPUs (AMD EPYC).", "Together these used 22 vCPU-minutes."]}}